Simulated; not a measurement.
{"series": "Ordered monolayers: R = octyl; bare Co(0001); 3.17 molecules per nm²", "what_changes": "the head", "about": "These values are gathered from the members' own records, and the series may have further members that aren't given here. A pair of members is compared in the methods that have both. The methods disagree on it if two put it in opposite orders, each by more than any stated margin, and it's otherwise too close to tell if one is within that margin. Signs are counted likewise. A percentage is null where the mean size is within the margin. Agreement between methods doesn't show that they're right.", "quantities": [{"quantity": "the energy of the equation, per molecule, in eV", "methods_and_checks": ["Plane-wave PAW DFT in VASP 6.6.1, at 0 K with no vibrations. rev-vdW-DF2 relaxed the structures, and r²SCAN+rVV10, optB88-vdW and BEEF-vdW are single points on those. These calculations missed our marks against measured monolayers, as their changes of work function are off by 69 to 87%, mostly too negative, and their energies are unchecked. A second, harder search of 55 random layers found a packing over 0.1 eV lower for 3 of them, by up to 0.3 eV (16%). It moved their changes of work function, which depend strongly on the packing, by about 0.14 eV (12%) on average, and by up to 1.6 eV."], "members": [{"member": "R–PO(OH)₂ → RPO₃* + H₂", "rev-vdW-DF2": -1.78, "r²SCAN+rVV10": -2.07, "optB88-vdW": -2.14, "BEEF-vdW": -1.18}, {"member": "R–PO(OH)₂ → RPO₃H* + ½ H₂", "rev-vdW-DF2": -2.22, "r²SCAN+rVV10": -2.34, "optB88-vdW": -2.59, "BEEF-vdW": -1.62}, {"member": "R–SO₃H → RSO₃* + ½ H₂", "rev-vdW-DF2": -1.83, "r²SCAN+rVV10": -1.92, "optB88-vdW": -2.21, "BEEF-vdW": -1.42}], "agreement": {"margin": 0.1, "all methods": {"on_each_member's_sign": {"agree": 3, "disagree": 0}, "on_each_pair's_order": {"agree": 2, "disagree": 1}}, "r²SCAN+rVV10 against rev-vdW-DF2": {"on_each_member's_sign": {"agree": 3, "disagree": 0}, "on_each_pair's_order": {"agree": 2, "disagree": 0, "too_close_to_tell": 1}, "mean_difference": -0.167, "mean_absolute_difference_as_percent_of_the_mean_size": 8.6, "mean_absolute_difference_in_changes_between_members_as_percent_of_their_mean_size": 45.5}, "optB88-vdW against rev-vdW-DF2": {"on_each_member's_sign": {"agree": 3, "disagree": 0}, "on_each_pair's_order": {"agree": 2, "disagree": 0, "too_close_to_tell": 1}, "mean_difference": -0.37, "mean_absolute_difference_as_percent_of_the_mean_size": 19.0, "mean_absolute_difference_in_changes_between_members_as_percent_of_their_mean_size": 4.5}, "BEEF-vdW against rev-vdW-DF2": {"on_each_member's_sign": {"agree": 3, "disagree": 0}, "on_each_pair's_order": {"agree": 2, "disagree": 0, "too_close_to_tell": 1}, "mean_difference": 0.537, "mean_absolute_difference_as_percent_of_the_mean_size": 27.6, "mean_absolute_difference_in_changes_between_members_as_percent_of_their_mean_size": 43.2}}}, {"quantity": "the change of work function, in eV", "methods_and_checks": ["Plane-wave PAW DFT in VASP 6.6.1, at 0 K with no vibrations. rev-vdW-DF2 relaxed the structures, and r²SCAN+rVV10, optB88-vdW and BEEF-vdW are single points on those. These calculations missed our marks against measured monolayers, as their changes of work function are off by 69 to 87%, mostly too negative, and their energies are unchecked. A second, harder search of 55 random layers found a packing over 0.1 eV lower for 3 of them, by up to 0.3 eV (16%). It moved their changes of work function, which depend strongly on the packing, by about 0.14 eV (12%) on average, and by up to 1.6 eV."], "members": [{"member": "R–PO(OH)₂ → RPO₃* + H₂", "rev-vdW-DF2": -1.46, "r²SCAN+rVV10": -1.55, "optB88-vdW": -1.39, "BEEF-vdW": -1.26}, {"member": "R–PO(OH)₂ → RPO₃H* + ½ H₂", "rev-vdW-DF2": -1.08, "r²SCAN+rVV10": -1.15, "optB88-vdW": -1.04, "BEEF-vdW": -0.93}, {"member": "R–SO₃H → RSO₃* + ½ H₂", "rev-vdW-DF2": -0.01, "r²SCAN+rVV10": -0.06, "optB88-vdW": 0.05, "BEEF-vdW": 0.16}], "agreement": {"margin": 0.3, "all methods": {"on_each_member's_sign": {"agree": 2, "disagree": 0, "too_close_to_tell": 1}, "on_each_pair's_order": {"agree": 3, "disagree": 0}}, "r²SCAN+rVV10 against rev-vdW-DF2": {"on_each_member's_sign": {"agree": 2, "disagree": 0, "too_close_to_tell": 1}, "on_each_pair's_order": {"agree": 3, "disagree": 0}, "mean_difference": -0.07, "mean_absolute_difference_as_percent_of_the_mean_size": 8.2, "mean_absolute_difference_in_changes_between_members_as_percent_of_their_mean_size": 2.8}, "optB88-vdW against rev-vdW-DF2": {"on_each_member's_sign": {"agree": 2, "disagree": 0, "too_close_to_tell": 1}, "on_each_pair's_order": {"agree": 3, "disagree": 0}, "mean_difference": 0.0567, "mean_absolute_difference_as_percent_of_the_mean_size": 6.7, "mean_absolute_difference_in_changes_between_members_as_percent_of_their_mean_size": 2.1}, "BEEF-vdW against rev-vdW-DF2": {"on_each_member's_sign": {"agree": 2, "disagree": 0, "too_close_to_tell": 1}, "on_each_pair's_order": {"agree": 3, "disagree": 0}, "mean_difference": 0.173, "mean_absolute_difference_as_percent_of_the_mean_size": 20.4, "mean_absolute_difference_in_changes_between_members_as_percent_of_their_mean_size": 3.4}}}]}